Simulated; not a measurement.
{"material": "Fd-3m C(111) on Fm-3m PbS(100)", "family": "junctions of semiconductors and insulators", "design": {"substrate": "PbS", "film": "C", "fit": 1}, "method": "One abrupt interface between two stoichiometric slabs in vacuum, at 0 K, with the film strained to the substrate. Indices are on the axes of each space group's standard setting. Each crystal was relaxed beforehand in r²SCAN+rVV10 in VASP. The learned potential PET-MAD ranked its faces and endings, and with D3 chose the arrangement, and but for magnetic metals and some other magnets set the film's thinning and inner displacements and each slab's far face, which DFT holds as they are. r²SCAN+rVV10 in our DFT code (PAW, 480 eV, dipole correction) relaxed up to 6 Å on each side of the interface, and the same atoms of each slab alone, for up to three pairs of endings. The values are those of the pair with the highest work of separation less the cost of its two cuts, which is the potential's less what the bare slabs gain in DFT. A bare slab of diamond, Si, Ge or SiC is then run again, as a single point, from parallel spins on its atoms that lack a fourth neighbour. If that lowers it by over 0.02 J/m², the joined cell is run from the same start. A cell that spin lowers by over 0.005 J/m², and leaves with a force of over 0.3 eV/Å, is relaxed again with it, and each cell's lowest state counts. That is done for the first pair of endings, and for any other that trails it by less than the first's bare slabs gain plus 0.15 J/m², and their ranking then counts each joined cell's gain too. Band edges are those of the unstrained bulk crystals in HSE06, plus any spin–orbit shift, lined up by the atoms' potentials in each slab's middle, and followed to the interface along any field there. The spin–orbit shifts of PbS are HSE06's own, on that build. They're how far the whole zone's edges move, against the mean potential, when the coupling is turned on.", "check_against_measurements": {"summary": "The valence offsets were compared with published measurements on 103 pairs, whatever face was measured, and the conduction offsets on 40, many of them derived from measured gaps. They were 0.91 and 0.93 eV off (root mean square). Half of the valence offsets were within 0.38 eV, but 19 missed by over 1 eV, and the worst by 3.9 eV. Sorted afterwards, those with a face that is said to be made neutral by a partly filled plane, or with a warning of a field, did no better than predicting no change, and those with a gap of over 6 eV were about 1.2 eV off. The work and the dipole are unchecked. About a fifth of the library was added after this comparison: most of its magnets, ordered alloys and semimetals, every crystal of over 24 atoms, and those with Pr, Nd or a noble gas.", "properties": {"valence offset": {"bar": "missed, with a mean error in a change of 0.92 eV, against a bar of 0.35 and 1.76 for predicting no change", "least_change_taken_as_resolved": "0.95 eV"}, "conduction offset": {"bar": "missed, with a mean error in a change of 0.70 eV, against a bar of 0.35 and 1.42 for predicting no change", "least_change_taken_as_resolved": "0.95 eV"}}}, "known_limit": "Our DFT code often warns that a k-mesh, which is shifted off Γ, lacks the crystal's symmetry. For 107 bulk crystals with that warning, the HSE06 gaps were within 0.1 eV of VASP's. Its effect on the slabs is untested.", "warnings": ["Nothing tests how far the two crystals would react in time, or whether this interface could be grown. Other faces, endings or oxygen contents can give very different values."], "caution": "Some of these results are doubtful; see the notes after them.", "substrate": {"formula": "PbS", "space_group": "Fm-3m", "lattice_lengths_A": [5.944, 5.944, 5.944], "face": "(100)", "cells_in_the_ending": 1, "outer_planes_before_relaxing": "PbS, PbS at 3.0 Å", "on_the_relaxed_bare_face": "each element's outermost atom lies at a depth of 0.0 Å for Pb and 0.0 Å for S", "hse06_gap_eV": 0.3, "r2scan_rvv10_gap_without_spin_orbit_coupling_eV": 0.59, "spin_orbit_coupling_included": true, "bare_ionisation_energy_eV": 4.4, "bare_electron_affinity_eV": 4.1}, "film": {"formula": "C", "space_group": "Fd-3m", "lattice_lengths_A": [3.559, 3.559, 3.559], "face": "(111)", "cells_in_the_ending": 1, "outer_planes_before_relaxing": "C, C at 0.5 Å, C at 2.1 Å, C at 2.6 Å", "note": "The lattice lengths are the unstrained crystal's, and the bare levels the strained film's.", "hse06_gap_eV": 5.3, "r2scan_rvv10_gap_without_spin_orbit_coupling_eV": 4.34, "spin_orbit_coupling_included": false, "bare_ionisation_energy_eV": null, "bare_electron_affinity_eV": null}, "fit": "10 cells of C(111) on 3 of PbS(100), with [1-21] along [011], in 53.0 Å² and 198 atoms; the film is strained by +0.2% and −3.6% in the plane and +0.2% along its normal", "values": {"valence_offset_eV": null, "conduction_offset_eV": null, "work_of_separation_J_per_m2": null, "shortest_distance_across_A": 1.88, "interface_dipole_eV": null, "alignment": null}, "standard_errors": {}, "definitions": {"valence_offset_eV": "The film's valence edge less the substrate's.", "conduction_offset_eV": "The film's conduction edge less the substrate's.", "work_of_separation_J_per_m2": "The energy to part the interface into two relaxed slabs, with the film still strained.", "shortest_distance_across_A": "The shortest distance between an atom of the substrate and one of the film.", "interface_dipole_eV": "How far joining raises the film's levels against the substrate's, from where a common vacuum level puts them."}, "search": ["PbS ends, before relaxing and in one cell of its face, in PbS, PbS at 3.0 Å", "C ends, before relaxing and in one cell of its face, in C, C at 0.5 Å, C at 2.1 Å, C at 2.6 Å", "the far face of C, away from the interface, is capped with hydrogen, which the count of atoms includes"], "other_endings": [], "bonding": "shortest distance across 1.88 Å (C–S, the film's atom first); contacts within 1.17 times their covalent radii and 0.7 Å of both atoms' shortest: C–S 5.7 per nm² at 1.88–1.90 Å, C–Pb 5.7 per nm² at 2.38–2.46 Å", "structure": {"cell_A": [[4.203, 0.0, 0.0], [0.0, 12.61, 0.0], [0.0, 0.0, 50.4]], "symbols": "Pb S Pb S Pb S Pb S Pb S Pb S Pb S Pb S Pb S Pb S Pb S Pb S Pb S Pb S Pb S Pb S Pb S Pb S Pb S Pb S Pb S Pb S Pb S Pb S C C C C C C C C C C C C C C H C C C C C C C C C C C C C C H C C C C C C C C C C C C C C H C C C C C C C C C C C C C C H C C C C C C C C C C C C C C H C C C C C C C C C C C C C C H C C C C C C C C C C C C C C H C C C C C C C C C C C C C C H C C C C C C C C C C C C C C H C C C C C C C C C C C C C C H", "substrate_atoms": 48, "positions_from_the_learned_potential_A": [[2.11, 2.1, 6.65], [0.01, 0.01, 6.69], [0.0, 12.61, 9.47], [2.11, 2.1, 9.43], [2.1, 2.1, 12.58], [0.0, 0.0, 12.58], [0.0, 0.0, 15.55], [2.1, 2.1, 15.55], [2.1, 2.1, 18.52], [0.0, 0.0, 18.52], [0.0, 0.0, 21.49], [2.1, 2.1, 21.49], [2.02, 2.08, 24.38], [0.03, 0.02, 24.34], [2.23, 0.31, 27.69], [0.08, 2.7, 27.94], [2.11, 6.31, 6.65], [0.01, 4.21, 6.69], [0.0, 4.2, 9.47], [2.11, 6.3, 9.43], [2.1, 6.3, 12.58], [0.0, 4.2, 12.58], [4.2, 4.2, 15.55], [2.1, 6.3, 15.55], [2.1, 6.3, 18.52], [4.2, 4.2, 18.52], [0.0, 4.2, 21.49], [2.1, 6.3, 21.49], [2.04, 6.28, 24.36], [0.04, 4.23, 24.32], [2.25, 4.8, 27.64], [0.11, 7.28, 27.97], [2.11, 10.51, 6.65], [0.01, 8.41, 6.69], [0.0, 8.4, 9.47], [2.11, 10.51, 9.43], [2.1, 10.51, 12.58], [0.0, 8.41, 12.58], [0.0, 8.41, 15.55], [2.1, 10.51, 15.55], [2.1, 10.51, 18.52], [0.0, 8.41, 18.52], [0.0, 8.41, 21.49], [2.1, 10.51, 21.49], [2.04, 10.5, 24.34], [0.05, 8.42, 24.28], [2.19, 8.93, 27.27], [0.11, 10.64, 27.96], [3.65, 8.99, 42.65], [0.14, 7.73, 42.16], [0.14, 7.73, 40.62], [2.93, 7.73, 40.11], [2.93, 7.73, 38.57], [3.63, 8.99, 38.05], [3.63, 8.99, 36.51], [0.12, 7.73, 35.99], [0.13, 7.73, 34.45], [2.93, 7.73, 33.93], [2.92, 7.73, 32.37], [3.62, 8.99, 31.84], [3.6, 8.99, 30.23], [0.1, 7.67, 29.78], [3.66, 8.99, 43.75], [3.65, 11.51, 42.65], [0.14, 10.25, 42.16], [0.14, 10.25, 40.62], [2.93, 10.25, 40.11], [2.93, 10.25, 38.57], [3.63, 11.52, 38.05], [3.63, 11.52, 36.51], [0.12, 10.25, 35.99], [0.13, 10.25, 34.45], [2.93, 10.25, 33.93], [2.92, 10.25, 32.37], [3.62, 11.52, 31.89], [3.6, 11.55, 30.31], [0.1, 10.3, 29.77], [3.66, 11.52, 43.75], [1.55, 10.25, 42.65], [2.24, 8.99, 42.16], [2.24, 8.99, 40.62], [0.83, 8.99, 40.11], [0.83, 8.99, 38.57], [1.52, 10.25, 38.05], [1.53, 10.25, 36.51], [2.23, 8.99, 35.99], [2.23, 8.99, 34.45], [0.82, 8.99, 33.93], [0.82, 8.99, 32.37], [1.51, 10.25, 31.86], [1.52, 10.28, 30.25], [2.19, 8.99, 29.77], [1.56, 10.25, 43.75], [3.65, 1.43, 42.65], [0.14, 0.17, 42.16], [0.14, 0.17, 40.62], [2.93, 0.17, 40.11], [2.93, 0.17, 38.57], [3.63, 1.43, 38.05], [3.63, 1.43, 36.51], [0.12, 0.17, 35.99], [0.13, 0.17, 34.45], [2.93, 0.17, 33.93], [2.93, 0.17, 32.4], [3.62, 1.44, 31.9], [3.6, 1.43, 30.3], [0.11, 0.19, 29.95], [3.66, 1.43, 43.75], [1.55, 0.17, 42.65], [2.24, 11.51, 42.16], [2.24, 11.52, 40.62], [0.83, 11.51, 40.11], [0.83, 11.52, 38.57], [1.52, 0.17, 38.05], [1.53, 0.17, 36.51], [2.23, 11.52, 35.99], [2.23, 11.52, 34.45], [0.82, 11.52, 33.93], [0.82, 11.51, 32.4], [1.51, 0.17, 31.92], [1.51, 0.18, 30.34], [2.21, 11.56, 29.86], [1.56, 0.17, 43.75], [3.65, 3.95, 42.65], [0.14, 2.69, 42.16], [0.14, 2.69, 40.62], [2.93, 2.69, 40.11], [2.93, 2.69, 38.57], [3.63, 3.95, 38.05], [3.63, 3.95, 36.51], [0.12, 2.69, 35.99], [0.13, 2.69, 34.45], [2.93, 2.69, 33.93], [2.92, 2.69, 32.39], [3.62, 3.94, 31.9], [3.61, 3.95, 30.31], [0.1, 2.69, 29.8], [3.66, 3.95, 43.75], [1.55, 2.69, 42.65], [2.24, 1.43, 42.16], [2.24, 1.43, 40.62], [0.83, 1.43, 40.11], [0.83, 1.43, 38.57], [1.52, 2.69, 38.05], [1.53, 2.69, 36.51], [2.23, 1.43, 35.99], [2.23, 1.43, 34.45], [0.82, 1.43, 33.93], [0.82, 1.43, 32.4], [1.51, 2.69, 31.88], [1.52, 2.68, 30.28], [2.2, 1.41, 29.86], [1.56, 2.69, 43.75], [3.65, 6.47, 42.65], [0.14, 5.21, 42.16], [0.14, 5.21, 40.62], [2.93, 5.21, 40.11], [2.93, 5.21, 38.57], [3.63, 6.47, 38.05], [3.63, 6.47, 36.51], [0.12, 5.21, 35.99], [0.13, 5.21, 34.45], [2.93, 5.21, 33.93], [2.92, 5.21, 32.4], [3.62, 6.47, 31.9], [3.6, 6.43, 30.32], [0.1, 5.19, 29.95], [3.66, 6.47, 43.75], [1.55, 5.21, 42.65], [2.24, 3.95, 42.16], [2.24, 3.95, 40.62], [0.83, 3.95, 40.11], [0.83, 3.95, 38.57], [1.52, 5.21, 38.05], [1.53, 5.21, 36.51], [2.23, 3.95, 35.99], [2.23, 3.95, 34.45], [0.82, 3.95, 33.93], [0.82, 3.95, 32.4], [1.51, 5.21, 31.92], [1.5, 5.2, 30.32], [2.2, 3.96, 29.86], [1.56, 5.21, 43.75], [1.55, 7.73, 42.65], [2.24, 6.47, 42.16], [2.24, 6.47, 40.62], [0.83, 6.47, 40.11], [0.83, 6.47, 38.57], [1.52, 7.73, 38.05], [1.53, 7.73, 36.51], [2.23, 6.47, 35.99], [2.23, 6.47, 34.45], [0.82, 6.47, 33.93], [0.82, 6.47, 32.4], [1.51, 7.73, 31.87], [1.52, 7.71, 30.26], [2.21, 6.43, 29.88], [1.56, 7.73, 43.75]], "relaxed_positions_A": [[2.11, 2.1, 6.65], [0.01, 0.01, 6.69], [0.0, 12.61, 9.47], [2.11, 2.1, 9.43], [2.1, 2.1, 12.58], [0.0, 0.0, 12.58], [0.0, 0.0, 15.55], [2.1, 2.1, 15.55], [2.1, 2.1, 18.52], [0.0, 0.0, 18.52], [0.0, 0.0, 21.49], [2.1, 2.1, 21.49], [2.05, 2.13, 24.32], [0.03, 0.05, 24.33], [2.22, 0.58, 27.56], [0.07, 2.6, 27.92], [2.11, 6.31, 6.65], [0.01, 4.21, 6.69], [0.0, 4.2, 9.47], [2.11, 6.3, 9.43], [2.1, 6.3, 12.58], [0.0, 4.2, 12.58], [4.2, 4.2, 15.55], [2.1, 6.3, 15.55], [2.1, 6.3, 18.52], [4.2, 4.2, 18.52], [0.0, 4.2, 21.49], [2.1, 6.3, 21.49], [2.06, 6.34, 24.33], [0.03, 4.25, 24.33], [2.21, 4.55, 27.54], [0.08, 7.17, 27.95], [2.11, 10.51, 6.65], [0.01, 8.41, 6.69], [0.0, 8.4, 9.47], [2.11, 10.51, 9.43], [2.1, 10.51, 12.58], [0.0, 8.41, 12.58], [0.0, 8.41, 15.55], [2.1, 10.51, 15.55], [2.1, 10.51, 18.52], [0.0, 8.41, 18.52], [0.0, 8.41, 21.49], [2.1, 10.51, 21.49], [2.06, 10.53, 24.33], [0.03, 8.44, 24.27], [2.17, 8.9, 27.31], [0.08, 10.67, 27.96], [3.63, 8.92, 42.67], [0.12, 7.66, 42.18], [0.11, 7.66, 40.64], [2.91, 7.66, 40.13], [2.91, 7.66, 38.59], [3.6, 8.92, 38.07], [3.61, 8.92, 36.53], [0.1, 7.66, 36.01], [0.1, 7.66, 34.47], [2.9, 7.66, 33.95], [2.9, 7.66, 32.39], [3.6, 8.92, 31.85], [3.58, 8.92, 30.22], [0.08, 7.61, 29.78], [3.63, 8.92, 43.77], [3.63, 11.44, 42.67], [0.12, 10.18, 42.18], [0.11, 10.18, 40.64], [2.91, 10.18, 40.13], [2.91, 10.18, 38.59], [3.6, 11.44, 38.07], [3.61, 11.44, 36.53], [0.1, 10.18, 36.01], [0.1, 10.18, 34.47], [2.9, 10.18, 33.95], [2.9, 10.17, 32.39], [3.59, 11.44, 31.92], [3.59, 11.46, 30.36], [0.08, 10.23, 29.79], [3.63, 11.44, 43.77], [1.53, 10.18, 42.67], [2.22, 8.92, 42.18], [2.22, 8.92, 40.64], [0.81, 8.92, 40.13], [0.8, 8.92, 38.59], [1.5, 10.18, 38.07], [1.51, 10.18, 36.53], [2.2, 8.92, 36.01], [2.21, 8.92, 34.47], [0.8, 8.92, 33.95], [0.79, 8.92, 32.39], [1.49, 10.17, 31.88], [1.49, 10.18, 30.28], [2.17, 8.92, 29.77], [1.53, 10.18, 43.77], [3.63, 1.35, 42.67], [0.12, 0.09, 42.18], [0.11, 0.09, 40.64], [2.91, 0.09, 40.13], [2.91, 0.09, 38.59], [3.6, 1.35, 38.07], [3.61, 1.35, 36.53], [0.1, 0.09, 36.01], [0.1, 0.09, 34.47], [2.9, 0.09, 33.95], [2.9, 0.1, 32.42], [3.6, 1.36, 31.9], [3.59, 1.35, 30.32], [0.08, 0.1, 29.97], [3.63, 1.35, 43.77], [1.53, 0.09, 42.67], [2.22, 11.44, 42.18], [2.22, 11.44, 40.64], [0.81, 11.44, 40.13], [0.8, 11.44, 38.59], [1.5, 0.09, 38.07], [1.51, 0.09, 36.53], [2.2, 11.44, 36.01], [2.21, 11.44, 34.47], [0.8, 11.44, 33.95], [0.8, 11.44, 32.41], [1.49, 0.1, 31.92], [1.49, 0.1, 30.36], [2.18, 11.45, 29.97], [1.53, 0.09, 43.77], [3.63, 3.87, 42.67], [0.12, 2.61, 42.18], [0.11, 2.61, 40.64], [2.91, 2.61, 40.13], [2.91, 2.61, 38.59], [3.6, 3.87, 38.07], [3.61, 3.87, 36.53], [0.1, 2.61, 36.01], [0.1, 2.61, 34.47], [2.9, 2.61, 33.95], [2.9, 2.61, 32.4], [3.6, 3.87, 31.9], [3.58, 3.87, 30.31], [0.09, 2.61, 29.82], [3.63, 3.87, 43.77], [1.53, 2.61, 42.67], [2.22, 1.35, 42.18], [2.22, 1.35, 40.64], [0.81, 1.35, 40.13], [0.8, 1.35, 38.59], [1.5, 2.61, 38.07], [1.51, 2.61, 36.53], [2.2, 1.35, 36.01], [2.21, 1.35, 34.47], [0.8, 1.35, 33.95], [0.8, 1.36, 32.41], [1.49, 2.62, 31.88], [1.5, 2.61, 30.28], [2.19, 1.33, 29.83], [1.53, 2.61, 43.77], [3.63, 6.39, 42.67], [0.12, 5.13, 42.18], [0.11, 5.13, 40.64], [2.91, 5.13, 40.13], [2.91, 5.13, 38.59], [3.6, 6.39, 38.07], [3.61, 6.39, 36.53], [0.1, 5.13, 36.01], [0.1, 5.13, 34.47], [2.9, 5.13, 33.95], [2.9, 5.13, 32.41], [3.6, 6.4, 31.92], [3.58, 6.38, 30.35], [0.08, 5.13, 29.97], [3.63, 6.4, 43.77], [1.53, 5.13, 42.67], [2.22, 3.87, 42.18], [2.22, 3.87, 40.64], [0.81, 3.87, 40.13], [0.8, 3.87, 38.59], [1.5, 5.13, 38.07], [1.51, 5.13, 36.53], [2.2, 3.87, 36.01], [2.21, 3.87, 34.47], [0.8, 3.87, 33.95], [0.8, 3.87, 32.41], [1.49, 5.13, 31.92], [1.49, 5.13, 30.35], [2.18, 3.89, 29.83], [1.53, 5.13, 43.77], [1.53, 7.66, 42.67], [2.22, 6.39, 42.18], [2.22, 6.39, 40.64], [0.81, 6.39, 40.13], [0.8, 6.39, 38.59], [1.5, 7.66, 38.07], [1.51, 7.66, 36.53], [2.2, 6.39, 36.01], [2.21, 6.39, 34.47], [0.8, 6.39, 33.95], [0.8, 6.4, 32.42], [1.48, 7.66, 31.89], [1.49, 7.66, 30.29], [2.18, 6.39, 29.96], [1.53, 7.66, 43.77]], "largest_force_eV_per_A": 0.161}, "spins_of_the_dangling_bonds": ["from a start with parallel spins, and in our DFT code's spheres, the 10 atoms with dangling bonds on C's joining face keep 0.34 µB when it's bare, and 0.01 to 0.30 µB in the joined cell", "spin on the dangling bonds of its joining face lowers C's bare slab by 1.29 J/m², once it's relaxed again", "starting the dangling bonds with spin lowers the joined cell by 0.21 J/m², once it's relaxed again"], "notes_on_the_results": {"warnings": ["Spin–orbit coupling may close or invert PbS's gap, so its edges may be out by a few tenths of an eV.", "Alone, the slab of C has states deep in its gap, as a face that isn't fully reconstructed does. Its bare levels, the dipole and the work may therefore be far from a real surface's, and so may the line-up where the crystals hardly bond.", "The joined cell has rearranged, moving an atom of S in PbS by 2.3 Å, and another search could end elsewhere.", "The dangling bonds' spins were started only in the collinear ways that the method names, on structures that were found without them. r²SCAN often favours magnetism too much, and the real face may have none.", "The comparison with measurements had no search of the whole zone, and took every spin–orbit shift from r²SCAN, so it doesn't test how the edges of PbS are found here."], "why_null": "Values of bare_ionisation_energy_eV, bare_electron_affinity_eV, valence_offset_eV, conduction_offset_eV, work_of_separation_J_per_m2, interface_dipole_eV and alignment that aren't known to be sound are left out."}, "run_times": ["structure search with the learned potential PET-MAD and D3 (198 atoms): 575 s on 16 vCPUs (AMD EPYC).", "r²SCAN+rVV10 potentials and edges of a bulk crystal in our DFT code, 2 runs (2 atoms): 5 to 7 s each on 16 vCPUs (AMD EPYC).", "HSE06 band edges of a bulk crystal in our DFT code, 2 runs (2 atoms): 4 to 8 s each on 16 vCPUs (AMD EPYC).", "r²SCAN+rVV10 relaxation of a slab in our DFT code, 4 runs (48 to 198 atoms): 18 to 1,653 s each on 16 vCPUs (AMD EPYC, Intel Xeon).", "r²SCAN+rVV10 single point of a slab in our DFT code, 3 runs (48 to 198 atoms): 16 to 204 s each on 16 vCPUs (AMD EPYC, Intel Xeon).", "r²SCAN+rVV10 single point of a slab, from further starts of its spins, in our DFT code, 4 runs (150 to 198 atoms): 65 to 352 s each on 16 vCPUs (AMD EPYC, Intel Xeon).", "r²SCAN+rVV10 relaxation of a slab, from further starts of its spins, in our DFT code, 4 runs (150 to 198 atoms): 461 to 1,858 s each on 16 vCPUs (AMD EPYC, Intel Xeon).", "HSE06 band edges of PbS, at listed points and over the zone, in our DFT code (2 atoms): 9 s on 16 vCPUs (AMD EPYC).", "HSE06 band edges of PbS over the zone, without and with spin–orbit coupling, each started from r²SCAN, in our DFT code (2 atoms): 54 s on 16 vCPUs (Intel Xeon).", "HSE06 band edges of C, at listed points and over the zone, in our DFT code (2 atoms): 6 s on 16 vCPUs (AMD EPYC)."]}